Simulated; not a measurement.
{"material": "P4/nmm LaOF(100) on Cc BiScO₃(010)", "family": "junctions of semiconductors and insulators", "design": {"substrate": "BiScO3", "film": "LaOF", "fit": 1}, "method": "One abrupt interface between two stoichiometric slabs in vacuum, at 0 K, with the film strained to the substrate. Indices are on the axes of each space group's standard setting. Each crystal was relaxed beforehand in r²SCAN+rVV10 in VASP. The learned potential PET-MAD ranked its faces and endings, and with D3 chose the arrangement, and but for magnetic metals and some other magnets set the film's thinning and inner displacements and each slab's far face, which DFT holds as they are. r²SCAN+rVV10 in our DFT code (PAW, 480 eV, dipole correction) relaxed up to 6 Å on each side of the interface, and the same atoms of each slab alone, for up to three pairs of endings. The values are those of the pair with the highest work of separation less the cost of its two cuts, which is the potential's less what the bare slabs gain in DFT. Band edges are those of the unstrained bulk crystals in HSE06, plus any spin–orbit shift from r²SCAN in VASP, lined up by the atoms' potentials in each slab's middle, and followed to the interface along any field there.", "check_against_measurements": {"summary": "The valence offsets were compared with published measurements on 103 pairs, whatever face was measured, and the conduction offsets on 40, many of them derived from measured gaps. They were 0.91 and 0.93 eV off (root mean square). Half of the valence offsets were within 0.38 eV, but 19 missed by over 1 eV, and the worst by 3.9 eV. Sorted afterwards, those with a face that is said to be made neutral by a partly filled plane, or with a warning of a field, did no better than predicting no change, and those with a gap of over 6 eV were about 1.2 eV off. The work and the dipole are unchecked. About a fifth of the library was added after this comparison: most of its magnets, ordered alloys and semimetals, every crystal of over 24 atoms, and those with Pr, Nd or a noble gas.", "properties": {"valence offset": {"bar": "missed, with a mean error in a change of 0.92 eV, against a bar of 0.35 and 1.76 for predicting no change", "least_change_taken_as_resolved": "0.95 eV"}, "conduction offset": {"bar": "missed, with a mean error in a change of 0.70 eV, against a bar of 0.35 and 1.42 for predicting no change", "least_change_taken_as_resolved": "0.95 eV"}}}, "warnings": ["Nothing tests how far the two crystals would react in time, or whether this interface could be grown. Other faces, endings or oxygen contents can give very different values."], "substrate": {"formula": "BiScO3", "space_group": "Cc", "lattice_lengths_A": [9.855, 5.791, 10.05], "face": "(010)", "cells_in_the_ending": 1, "outer_planes_before_relaxing": "O₄, Bi₂O₂ at 0.9 Å, Sc₄ at 1.3 Å, Bi₂O₂ at 1.7 Å", "on_the_relaxed_bare_face": "each element's outermost atom lies at a depth of 0.0 Å for Bi, 0.4 Å for O and 1.5 Å for Sc", "hse06_gap_eV": 3.59, "r2scan_rvv10_gap_without_spin_orbit_coupling_eV": 3.1, "spin_orbit_coupling_included": true, "bare_ionisation_energy_eV": 6.52, "bare_electron_affinity_eV": 2.94}, "film": {"formula": "LaOF", "space_group": "P4/nmm", "lattice_lengths_A": [4.059, 4.059, 5.797], "face": "(100)", "cells_in_the_ending": 1, "outer_planes_before_relaxing": "LaOF, LaOF at 2.0 Å", "on_the_relaxed_bare_face": "each element's outermost atom lies at a depth of 0.0 Å for O, 0.1 Å for F and 0.1 Å for La", "note": "The lattice lengths are the unstrained crystal's, and the bare levels the strained film's.", "hse06_gap_eV": 6.39, "r2scan_rvv10_gap_without_spin_orbit_coupling_eV": 5.02, "spin_orbit_coupling_included": true, "bare_ionisation_energy_eV": 5.85, "bare_electron_affinity_eV": -0.54}, "fit": "4 cells of LaOF(100) on 1 of BiScO₃(010), with [02-1] along [100], in 94.0 Å² and 248 atoms; the film is strained by +1.1% and −1.2% in the plane and +0.4% along its normal", "values": {"valence_offset_eV": -0.27, "conduction_offset_eV": 2.53, "work_of_separation_J_per_m2": 1.1, "shortest_distance_across_A": 2.08, "interface_dipole_eV": -0.94, "alignment": "straddling (type I), with the lower conduction edge in BiScO₃ and the higher valence edge in BiScO₃"}, "standard_errors": {}, "definitions": {"valence_offset_eV": "The film's valence edge less the substrate's.", "conduction_offset_eV": "The film's conduction edge less the substrate's.", "work_of_separation_J_per_m2": "The energy to part the interface into two relaxed slabs, with the film still strained.", "shortest_distance_across_A": "The shortest distance between an atom of the substrate and one of the film.", "interface_dipole_eV": "How far joining raises the film's levels against the substrate's, from where a common vacuum level puts them."}, "search": ["the learned potential PET-MAD, with D3's dispersion, relaxed 32 placings, and has a work of separation of 1.15 J/m² for this one", "BiScO₃ ends, before relaxing and in one cell of its face, in O₄, Bi₂O₂ at 0.9 Å, Sc₄ at 1.3 Å, Bi₂O₂ at 1.7 Å", "LaOF ends, before relaxing and in one cell of its face, in LaOF, LaOF at 2.0 Å"], "other_endings": [], "bonding": "shortest distance across 2.08 Å (O–Bi, the film's atom first); contacts within 1.17 times their covalent radii and 0.7 Å of both atoms' shortest: O–Bi 2.1 per nm² at 2.08–2.14 Å, La–O 4.3 per nm² at 2.41–2.65 Å, La–Sc 1.1 per nm² at 3.77 Å", "structure": {"cell_A": [[9.855, 0.0, 0.0], [3.164, 9.539, 0.0], [0.0, 0.0, 51.84]], "symbols": "O O O O O O Bi Bi Sc Sc Sc Sc Bi Bi O O O O O O O O O O O O Bi Bi Sc Sc Sc Sc Bi Bi O O O O O O O O O O O O Bi Bi Sc Sc Sc Sc Bi Bi O O O O O O O O O O O O Bi Bi Sc Sc Sc Sc Bi Bi O O O O O O O O O O O O Bi Bi Sc Sc Sc Sc Bi Bi O O O O O O O O O O O O Bi Bi Sc Sc Sc Sc Bi Bi O O O O O O O O O O O O Bi Bi Sc Sc Sc Sc Bi Bi O O O O O O La O F La O F La O F La O F La O F La O F La O F La O F La O F La O F La O F La O F La O F La O F La O F La O F La O F La O F La O F La O F La O F La O F La O F La O F La O F La O F La O F La O F La O F La O F La O F La O F La O F La O F La O F La O F", "substrate_atoms": 140, "positions_from_the_learned_potential_A": [[7.74, 7.41, 6.74], [2.59, 7.51, 6.79], [5.26, 9.18, 7.1], [6.7, 0.19, 7.07], [3.4, 2.34, 7.54], [6.53, 4.52, 7.79], [7.87, 9.28, 7.59], [4.43, 7.35, 7.63], [4.74, 3.57, 8.25], [7.9, 6.06, 8.11], [1.8, 1.29, 8.19], [11.24, 8.62, 7.93], [7.83, 2.64, 8.33], [11.28, 4.93, 8.45], [9.55, 0.69, 8.43], [10.02, 6.95, 8.53], [3.65, 4.88, 9.27], [9.03, 4.47, 8.93], [5.85, 2.31, 9.33], [1.3, 2.96, 9.45], [3.16, 7.68, 9.52], [7.55, 7.34, 9.68], [10.59, 9.2, 9.95], [2.15, 0.26, 9.9], [8.32, 2.32, 10.49], [11.11, 5.44, 10.57], [9.8, 0.09, 10.49], [9.66, 7.33, 10.64], [9.81, 3.66, 10.9], [3.26, 6.06, 10.94], [6.54, 1.27, 10.99], [6.41, 8.46, 11.02], [3.12, 2.5, 11.27], [6.53, 4.78, 11.37], [4.63, 0.48, 11.38], [5.16, 6.8, 11.42], [8.57, 4.82, 12.17], [3.68, 4.45, 12.19], [1.12, 2.53, 12.21], [6.08, 2.87, 12.25], [7.66, 7.64, 12.58], [2.7, 7.3, 12.63], [5.27, 9.22, 12.64], [6.99, 0.05, 12.66], [3.53, 2.05, 13.46], [6.17, 5.29, 13.47], [4.95, 0.03, 13.51], [4.72, 7.3, 13.53], [4.84, 3.66, 13.84], [8.11, 6.05, 13.86], [1.6, 1.28, 13.87], [11.35, 8.43, 13.89], [8.06, 2.53, 14.2], [1.6, 4.8, 14.22], [9.52, 0.52, 14.26], [10.04, 6.82, 14.26], [3.64, 4.82, 15.07], [8.61, 4.45, 15.09], [6.05, 2.53, 15.1], [1.15, 2.87, 15.15], [2.73, 7.64, 15.48], [7.63, 7.3, 15.52], [10.19, 9.22, 15.53], [2.06, 0.05, 15.56], [8.46, 2.05, 16.36], [11.1, 5.29, 16.36], [0.02, 0.03, 16.41], [9.65, 7.3, 16.43], [9.77, 3.66, 16.73], [3.18, 6.05, 16.75], [6.53, 1.28, 16.77], [6.43, 8.43, 16.79], [3.14, 2.53, 17.09], [6.53, 4.8, 17.11], [4.59, 0.52, 17.16], [5.11, 6.82, 17.16], [8.57, 4.82, 17.96], [3.68, 4.45, 17.99], [1.12, 2.53, 18.0], [6.08, 2.87, 18.04], [7.66, 7.64, 18.37], [2.7, 7.3, 18.42], [5.27, 9.22, 18.43], [6.99, 0.05, 18.45], [3.53, 2.05, 19.26], [6.17, 5.29, 19.26], [4.95, 0.03, 19.3], [4.72, 7.3, 19.32], [4.84, 3.66, 19.63], [8.11, 6.05, 19.65], [1.6, 1.28, 19.66], [11.35, 8.43, 19.68], [8.06, 2.53, 19.99], [1.6, 4.8, 20.01], [9.52, 0.52, 20.05], [10.04, 6.82, 20.06], [3.64, 4.82, 20.86], [8.61, 4.45, 20.88], [6.05, 2.53, 20.89], [1.15, 2.87, 20.94], [2.73, 7.63, 21.23], [7.63, 7.34, 21.33], [10.22, 9.24, 21.36], [2.06, 0.05, 21.4], [8.46, 2.06, 22.13], [11.11, 5.27, 22.13], [9.85, 0.01, 22.15], [9.67, 7.3, 22.19], [9.78, 3.64, 22.5], [3.16, 6.04, 22.53], [6.53, 1.35, 22.59], [6.47, 8.44, 22.62], [3.17, 2.62, 22.99], [6.55, 4.86, 22.96], [4.57, 0.56, 22.99], [5.07, 6.94, 23.0], [8.66, 4.89, 23.69], [3.67, 4.56, 23.87], [1.04, 2.44, 23.78], [5.95, 2.96, 23.73], [7.76, 7.67, 24.2], [2.64, 7.31, 24.09], [5.53, 9.15, 24.58], [6.96, 0.22, 24.3], [3.46, 2.07, 25.07], [6.25, 5.4, 25.07], [4.86, 0.13, 25.12], [4.64, 7.26, 25.12], [4.88, 3.72, 25.44], [8.46, 6.07, 25.29], [1.33, 1.23, 25.35], [11.31, 8.44, 25.2], [8.12, 2.52, 26.83], [1.7, 4.43, 26.72], [12.9, 9.42, 25.95], [10.0, 7.2, 26.03], [3.79, 4.32, 27.06], [8.62, 4.6, 26.71], [6.01, 2.55, 26.63], [1.19, 2.35, 27.03], [8.39, 5.36, 45.01], [7.45, 3.24, 45.1], [5.83, 5.49, 45.03], [4.89, 6.89, 43.17], [9.12, 4.35, 43.1], [7.48, 6.7, 43.08], [8.42, 5.33, 41.02], [7.54, 3.11, 41.06], [5.84, 5.5, 41.05], [4.92, 6.86, 39.01], [9.15, 4.3, 39.01], [7.49, 6.69, 39.01], [8.42, 5.32, 36.98], [7.54, 3.1, 36.98], [5.85, 5.49, 36.97], [4.92, 6.86, 34.94], [9.15, 4.3, 34.94], [7.49, 6.69, 34.94], [8.42, 5.35, 32.92], [7.55, 3.11, 32.9], [5.87, 5.49, 32.93], [4.92, 6.87, 30.77], [9.17, 4.36, 30.84], [7.48, 6.74, 30.94], [8.45, 5.4, 28.95], [7.68, 3.04, 28.8], [6.04, 5.37, 29.06], [11.64, 7.75, 45.01], [10.71, 5.62, 45.1], [9.08, 7.87, 45.03], [8.15, 9.27, 43.17], [2.52, 6.74, 43.1], [10.73, 9.09, 43.08], [11.68, 7.72, 41.02], [10.79, 5.49, 41.06], [9.09, 7.88, 41.05], [8.17, 9.25, 39.01], [2.55, 6.69, 39.01], [10.75, 9.08, 39.01], [11.68, 7.7, 36.98], [10.79, 5.49, 36.98], [9.1, 7.87, 36.97], [8.17, 9.25, 34.94], [2.55, 6.69, 34.94], [10.75, 9.08, 34.94], [11.67, 7.72, 32.91], [10.8, 5.5, 32.92], [9.11, 7.88, 32.92], [8.14, 9.28, 30.75], [2.46, 6.71, 30.8], [10.78, 9.09, 30.89], [11.76, 7.76, 28.86], [11.01, 5.32, 28.6], [9.26, 7.7, 29.1], [1.88, 0.59, 45.01], [4.11, 8.01, 45.1], [9.17, 0.72, 45.03], [8.24, 2.12, 43.17], [5.77, 9.12, 43.1], [0.97, 1.93, 43.08], [1.91, 0.56, 41.02], [4.19, 7.88, 41.06], [9.18, 0.73, 41.05], [8.26, 2.09, 39.01], [5.8, 9.07, 39.01], [0.98, 1.92, 39.01], [1.91, 0.55, 36.98], [4.19, 7.87, 36.98], [9.19, 0.72, 36.97], [8.26, 2.09, 34.94], [5.8, 9.07, 34.94], [0.98, 1.92, 34.94], [1.92, 0.54, 32.9], [4.18, 7.86, 32.88], [9.17, 0.71, 32.94], [8.25, 2.05, 30.88], [5.78, 9.11, 30.87], [0.89, 1.87, 30.94], [1.85, 0.62, 28.89], [4.14, 7.95, 28.85], [9.11, 0.64, 28.93], [5.13, 2.98, 45.01], [4.2, 0.85, 45.1], [2.57, 3.1, 45.03], [1.64, 4.5, 43.17], [5.86, 1.97, 43.1], [4.22, 4.32, 43.08], [5.17, 2.95, 41.02], [4.28, 0.72, 41.06], [2.58, 3.11, 41.05], [1.66, 4.48, 39.01], [5.89, 1.92, 39.01], [4.24, 4.31, 39.01], [5.17, 2.93, 36.98], [4.28, 0.72, 36.98], [2.59, 3.1, 36.97], [1.66, 4.48, 34.94], [5.89, 1.92, 34.94], [4.24, 4.31, 34.94], [5.17, 2.94, 32.89], [4.29, 0.73, 32.89], [2.58, 3.1, 32.9], [1.69, 4.46, 30.9], [5.89, 1.96, 30.84], [4.24, 4.39, 30.96], [5.03, 2.96, 28.81], [4.17, 0.75, 28.79], [2.67, 2.93, 29.36]], "relaxed_positions_A": [[7.74, 7.41, 6.74], [2.59, 7.51, 6.79], [5.26, 9.18, 7.1], [6.7, 0.19, 7.07], [3.4, 2.34, 7.54], [6.53, 4.52, 7.79], [7.87, 9.28, 7.59], [4.43, 7.35, 7.63], [4.74, 3.57, 8.25], [7.9, 6.06, 8.11], [1.8, 1.29, 8.19], [11.24, 8.62, 7.93], [7.83, 2.64, 8.33], [11.28, 4.93, 8.45], [9.55, 0.69, 8.43], [10.02, 6.95, 8.53], [3.65, 4.88, 9.27], [9.03, 4.47, 8.93], [5.85, 2.31, 9.33], [1.3, 2.96, 9.45], [3.16, 7.68, 9.52], [7.55, 7.34, 9.68], [10.59, 9.2, 9.95], [2.15, 0.26, 9.9], [8.32, 2.32, 10.49], [11.11, 5.44, 10.57], [9.8, 0.09, 10.49], [9.66, 7.33, 10.64], [9.81, 3.66, 10.9], [3.26, 6.06, 10.94], [6.54, 1.27, 10.99], [6.41, 8.46, 11.02], [3.12, 2.5, 11.27], [6.53, 4.78, 11.37], [4.63, 0.48, 11.38], [5.16, 6.8, 11.42], [8.57, 4.82, 12.17], [3.68, 4.45, 12.19], [1.12, 2.53, 12.21], [6.08, 2.87, 12.25], [7.66, 7.64, 12.58], [2.7, 7.3, 12.63], [5.27, 9.22, 12.64], [6.99, 0.05, 12.66], [3.53, 2.05, 13.46], [6.17, 5.29, 13.47], [4.95, 0.03, 13.51], [4.72, 7.3, 13.53], [4.84, 3.66, 13.84], [8.11, 6.05, 13.86], [1.6, 1.28, 13.87], [11.35, 8.43, 13.89], [8.06, 2.53, 14.2], [1.6, 4.8, 14.22], [9.52, 0.52, 14.26], [10.04, 6.82, 14.26], [3.64, 4.82, 15.07], [8.61, 4.45, 15.09], [6.05, 2.53, 15.1], [1.15, 2.87, 15.15], [2.73, 7.64, 15.48], [7.63, 7.3, 15.52], [10.19, 9.22, 15.53], [2.06, 0.05, 15.56], [8.46, 2.05, 16.36], [11.1, 5.29, 16.36], [0.02, 0.03, 16.41], [9.65, 7.3, 16.43], [9.77, 3.66, 16.73], [3.18, 6.05, 16.75], [6.53, 1.28, 16.77], [6.43, 8.43, 16.79], [3.14, 2.53, 17.09], [6.53, 4.8, 17.11], [4.59, 0.52, 17.16], [5.11, 6.82, 17.16], [8.57, 4.82, 17.96], [3.68, 4.45, 17.99], [1.12, 2.53, 18.0], [6.08, 2.87, 18.04], [7.66, 7.64, 18.37], [2.7, 7.3, 18.42], [5.27, 9.22, 18.43], [6.99, 0.05, 18.45], [3.53, 2.05, 19.26], [6.17, 5.29, 19.26], [4.95, 0.03, 19.3], [4.72, 7.3, 19.32], [4.84, 3.66, 19.63], [8.11, 6.05, 19.65], [1.6, 1.28, 19.66], [11.35, 8.43, 19.68], [8.06, 2.53, 19.99], [1.6, 4.8, 20.01], [9.52, 0.52, 20.05], [10.04, 6.82, 20.06], [3.64, 4.82, 20.86], [8.61, 4.45, 20.88], [6.05, 2.53, 20.89], [1.15, 2.87, 20.94], [2.74, 7.64, 21.23], [7.63, 7.34, 21.33], [10.22, 9.24, 21.36], [2.07, 0.05, 21.41], [8.47, 2.05, 22.13], [11.1, 5.27, 22.12], [9.85, 0.01, 22.15], [9.66, 7.31, 22.19], [9.78, 3.65, 22.51], [3.15, 6.04, 22.53], [6.54, 1.36, 22.6], [6.47, 8.45, 22.64], [3.19, 2.61, 22.99], [6.54, 4.88, 22.98], [4.58, 0.56, 23.0], [5.06, 6.96, 23.01], [8.65, 4.89, 23.7], [3.68, 4.56, 23.86], [1.05, 2.43, 23.77], [5.96, 2.96, 23.73], [7.78, 7.67, 24.18], [2.61, 7.3, 24.09], [5.54, 9.15, 24.56], [6.97, 0.22, 24.31], [3.47, 2.07, 25.07], [6.24, 5.41, 25.08], [4.87, 0.13, 25.13], [4.6, 7.3, 25.13], [4.88, 3.73, 25.45], [8.45, 6.06, 25.3], [1.36, 1.24, 25.35], [11.32, 8.45, 25.22], [8.1, 2.54, 26.85], [1.68, 4.43, 26.75], [12.96, 9.38, 25.94], [10.01, 7.21, 26.05], [3.77, 4.33, 27.05], [8.61, 4.61, 26.71], [6.0, 2.54, 26.63], [1.18, 2.36, 27.03], [8.38, 5.35, 45.02], [7.45, 3.22, 45.11], [5.82, 5.48, 45.05], [4.89, 6.87, 43.19], [9.11, 4.34, 43.11], [7.47, 6.69, 43.09], [8.42, 5.32, 41.03], [7.53, 3.1, 41.07], [5.83, 5.48, 41.07], [4.91, 6.85, 39.02], [9.14, 4.29, 39.02], [7.49, 6.68, 39.03], [8.42, 5.3, 36.99], [7.53, 3.09, 36.99], [5.84, 5.47, 36.99], [4.91, 6.85, 34.95], [9.14, 4.29, 34.95], [7.49, 6.68, 34.95], [8.4, 5.34, 32.94], [7.54, 3.11, 32.91], [5.86, 5.49, 32.94], [4.91, 6.86, 30.8], [9.16, 4.34, 30.86], [7.47, 6.73, 30.95], [8.44, 5.4, 28.98], [7.65, 3.05, 28.81], [6.03, 5.36, 29.08], [11.64, 7.74, 45.02], [10.7, 5.61, 45.11], [9.08, 7.86, 45.05], [8.14, 9.26, 43.19], [2.51, 6.72, 43.11], [10.73, 9.07, 43.09], [11.67, 7.7, 41.03], [10.79, 5.48, 41.07], [9.09, 7.87, 41.07], [8.17, 9.23, 39.02], [2.54, 6.67, 39.02], [10.74, 9.06, 39.03], [11.67, 7.69, 36.99], [10.79, 5.47, 36.99], [9.1, 7.86, 36.99], [8.17, 9.23, 34.95], [2.54, 6.67, 34.95], [10.74, 9.06, 34.95], [11.66, 7.72, 32.93], [10.78, 5.49, 32.93], [9.1, 7.87, 32.93], [8.13, 9.27, 30.77], [2.46, 6.7, 30.82], [10.77, 9.09, 30.9], [11.74, 7.76, 28.9], [10.98, 5.31, 28.62], [9.24, 7.69, 29.12], [1.87, 0.58, 45.02], [4.1, 7.99, 45.11], [9.17, 0.71, 45.05], [8.24, 2.1, 43.19], [5.77, 9.11, 43.11], [0.96, 1.92, 43.09], [1.91, 0.55, 41.03], [4.19, 7.87, 41.07], [9.18, 0.71, 41.07], [8.26, 2.08, 39.02], [5.8, 9.06, 39.02], [0.98, 1.91, 39.03], [1.91, 0.53, 36.99], [4.19, 7.86, 36.99], [9.19, 0.7, 36.99], [8.26, 2.08, 34.95], [5.8, 9.06, 34.95], [0.98, 1.91, 34.95], [1.91, 0.53, 32.93], [4.17, 7.85, 32.89], [9.16, 0.7, 32.95], [8.24, 2.04, 30.9], [5.77, 9.09, 30.88], [0.88, 1.86, 30.95], [1.83, 0.62, 28.93], [4.12, 7.95, 28.86], [9.07, 0.64, 28.91], [5.13, 2.97, 45.02], [4.19, 0.84, 45.11], [2.57, 3.09, 45.05], [1.63, 4.49, 43.19], [5.86, 1.95, 43.11], [4.22, 4.3, 43.09], [5.16, 2.93, 41.03], [4.28, 0.71, 41.07], [2.58, 3.1, 41.07], [1.66, 4.46, 39.02], [5.89, 1.9, 39.02], [4.23, 4.29, 39.03], [5.16, 2.92, 36.99], [4.28, 0.7, 36.99], [2.59, 3.09, 36.99], [1.66, 4.46, 34.95], [5.89, 1.9, 34.95], [4.23, 4.29, 34.95], [5.16, 2.94, 32.91], [4.27, 0.72, 32.9], [2.57, 3.1, 32.91], [1.69, 4.44, 30.92], [5.88, 1.95, 30.84], [4.23, 4.37, 30.97], [5.01, 2.95, 28.84], [4.14, 0.74, 28.79], [2.65, 2.94, 29.35]], "largest_force_eV_per_A": 0.035}, "notes_on_the_results": {"warnings": ["Alone, the slab of BiScO₃ has rearranged, moving an atom of Bi by 1.4 Å, much as in the joined cell. Its bare levels are that slab's, and the work is measured against it."]}, "run_times": ["structure search with the learned potential PET-MAD and D3 (248 atoms): 765 s on 16 vCPUs (AMD EPYC).", "r²SCAN+rVV10 potentials and edges of a bulk crystal in our DFT code, 2 runs (6 to 20 atoms): 4 to 12 s each on 16 vCPUs (AMD EPYC).", "HSE06 band edges of a bulk crystal in our DFT code (20 atoms): 8 s on 60 vCPUs (AMD EPYC).", "HSE06 band edges of a bulk crystal in our DFT code (6 atoms): 8 s on 16 vCPUs (AMD EPYC).", "r²SCAN+rVV10 relaxation of a slab in our DFT code, 3 runs (108 to 248 atoms): 161 to 1,598 s each on 16 vCPUs (Intel Xeon).", "r²SCAN+rVV10 single point of a slab in our DFT code, 3 runs (108 to 248 atoms): 108 to 284 s each on 16 vCPUs (Intel Xeon)."]}